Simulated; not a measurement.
{"reaction": "Mo(CO)5 + Si(OH)(CH3)(OSiH3)2 → MoH(OSi(CH3)(OSiH3)2)(CO)5", "site": "Si(OH)(CH3)(OSiH3)2 stands for a silanol beside a methyl. The surface is a low-k SiOCH.", "fragment": "Mo(CO)5 is a fragment of the precursor Mo(CO)6, and the cost of making it is left out.", "what": "Oxidative addition. It breaks H–O, and makes Mo–H and Mo–O.", "about": "In area-selective deposition, unwanted growth often starts at a few sites or flaws of the surface that should stay bare. This is one first reaction at such a site, of a precursor, a fragment of one, an inhibitor, a co-reactant or a by-product. The second reactant is a small molecule that stands for one site of a surface, and its other groups only cap the bonds that would go on into the solid. It's free in the gas, so it lacks the solid's stiffness, crowding and neighbouring sites, and a cap that bends round and binds can set a value or a trend. Each molecule is taken as a monomer, though some dimerise, as many of Al's do. The entropies and rates are those of two free molecules, so they don't give a chance of sticking to a surface. The reaction was listed by rule, so the same pair may react faster in another way, and its molecules may never have been made. A complex may be held by a cap, and needn't be the lowest. Formulas show which atoms were joined at the start, and no multiple bonds.", "method": {"program": "PySCF 2.15.1, in Gaussian basis sets with density fitting. Elements beyond Kr have scalar-relativistic core potentials, and lighter ones no relativity.", "search": "The learned potential OrbMol-v2 searched each molecule's shapes, conformers and spins. It sought the path from random guesses with the bonds half made, and by drawing the free molecules together, and followed each saddle down on both sides. Isomers of one complex are taken to interconvert freely.", "structures": "The lowest few forms of each molecule and the lowest path's saddles were relaxed in ωB97X-D3(BJ), in def2-TZVP with def2-SVP on C and H. So were that path's intermediates, and the reactants' complex and the deepest one where the potential binds them by over 34 kJ/mol, in one whole spin. That functional also gave the harmonic vibrations (by finite differences), the dipoles, the Mayer bond orders and the Hirshfeld charges, whose free atoms are spherical, spin-restricted Hartree–Fock ones.", "energies": "Single points on those structures in def2-TZVPD, with no counterpoise correction. ωB97M-V is the main method, and each molecule has the spin that is lowest in it. Open shells are unrestricted, and so is a singlet saddle, pair's complex or molecule with a partly filled d shell, where ωB97X-D3(BJ) finds that lower. Those states were tested for stability only in that functional, from which the others start. The d⁰ molecules of Cr, Ru and Os were tested too, unless a doubt says otherwise, but are taken as open shells only where all four functionals prefer that by 8 kJ/mol or more, since exact exchange favours it. Other singlet molecules are restricted and untested. r²SCAN has no exact exchange, and usually puts barriers too low. Spin–orbit coupling is left out, but for the levels of free O, OH and halogen atoms, which are from separate first-order PBE0 runs in our DFT code.", "thermal_terms": "Ideal gases at 1 bar, of rigid rotors with unscaled harmonic vibrations, each in one conformer. The entropy of modes under about 100 cm⁻¹ is damped by Grimme's formula. All the methods share these terms.", "rates": "Transition-state theory from the free reactants over each saddle, with Eckart's tunnelling. That is in series with their meeting, as hard spheres 5 Å across, and with the products' parting, by detailed balance with such a meeting (or for a single product, with its falling apart at kT/h). They're forward rates, in the limit of high pressure, with any complex in a steady state. An error of 10 kJ/mol changes one eightfold at 300 °C. The shared entropies' error can be tenfold too, and isn't in the spread."}, "known_errors": ["Against measurements on small molecules, ωB97M-V missed three of our five marks. Its reaction enthalpies are off by 7 kJ/mol on average (8%) in 27 cases with no transition metal, which passed, and by 20 (24%) in 14 with one, which missed. Its 16 rates of abstraction are off threefold on average, which passed. Its 12 other rates are off twentyfold, and their changes between like cases by 106%, which missed. The worst are its only two of transition metals: Ti(NMe2)4 with NH3 is ten million times too slow, for no known reason, and Fe(CO)4 with H2, which changes spin, 20,000 times too fast. Its 20 activation energies are off by 7 kJ/mol (42%), which missed. In that order CCSD(T), which lacks that Ti case, is off by 6%, 16%, elevenfold, eightfold and 21%. Four more cases have no calculated rate. Nearly all the rates are of silanes and germanes, and none is of Mo, W, Ru, Rh or Ir, nor of an exchange between centres, a silylation, an addition to an oxo or a transfer of O.", "In 47 random cases with a rate, most of them small, a separate search from other random starts gave one over ten times higher in 1 (2%), by 300,000 times, and over ten times lower in 2.", "DFT refines only the potential's lowest saddle for a stage, unless that fails. ", "No site's model was checked against a measurement on a surface. So a small difference between two sites may be chance."], "molecules": {"Mo(CO)5": {"spin": "singlet", "charges_e": ["Mo +0.27"], "dipole_D": 2.78, "symmetry_number": 4}, "Si(OH)(CH3)(OSiH3)2": {"spin": "singlet", "reacting_bonds": ["H–O 0.96 Å, order 0.93"], "dipole_D": 0.54, "symmetry_number": 1}, "MoH(OSi(CH3)(OSiH3)2)(CO)5": {"search": "This form is from a further search, which made its ligands change places. It's 34 kJ/mol under the first search's in ωB97M-V, from which the path was sought.", "spin": "singlet", "reacting_bonds": ["Mo–H 1.71 Å, order 0.69", "Mo–O 2.09 Å, order 0.64"], "charges_e": ["Mo +0.33"], "dipole_D": 1.63, "symmetry_number": 1}}, "the_parted_bond_in_the_product": "H–O 3.65 Å, order 0.00", "reaction_enthalpy_at_298_K_kJ_mol": {"ωB97M-V": -33.4, "PW6B95-D3(BJ)": -11.6, "PBE0-D3(BJ)": -6.1, "r²SCAN-D4": -12.0, "range": "27.3 kJ/mol, 173% of their mean size", "signs": "agree"}, "of_which_zero_point_kJ_mol": -4.4, "reaction_entropy_at_298_K_J_mol_K": -191.3, "ωB97M-V_reaction_free_energy_at_1_bar_kJ_mol": {"100 °C": 38.9, "200 °C": 59.2, "300 °C": 79.4, "400 °C": 99.6}, "paths": [{"whole_spin": "singlet", "tries": 336, "path": "The lowest found. A lower one may exist.", "stages": [{"saddle_between": "the reactants' complex and the product, by descents on the potential, whose saddle is like this one", "imaginary_mode_cm-1": "1191i", "enthalpy_over_the_free_reactants_at_298_K_kJ_mol": {"ωB97M-V": 62.8, "PW6B95-D3(BJ)": 69.3, "PBE0-D3(BJ)": 71.8, "r²SCAN-D4": 60.5, "range": "11.3 kJ/mol, 17% of their mean size", "signs": "agree"}, "of_which_zero_point_kJ_mol": -9.0, "entropy_at_298_K_J_mol_K": -195.2, "parting": ["H–O 1.53 Å, order 0.19"], "forming": ["Mo–H 1.71 Å, order 0.50", "Mo–O 2.20 Å, order 0.44"], "other_bonds_between_the_two": ["C–H 1.67 Å, order 0.21"], "charge_on_the_first_reactants_atoms_e": 0.3, "structure_Å": "Mo 0.00 0.00 0.00; C -0.26 -1.16 -1.68; O -0.44 -1.75 -2.64; C -1.76 -0.59 0.66; O -2.80 -0.92 1.03; C -1.07 1.49 -0.87; O -1.69 2.31 -1.35; C 1.80 0.83 -0.91; O 2.71 1.26 -1.41; C 0.26 1.13 1.72; O 0.37 1.75 2.67; C 3.19 -3.54 1.33; H 3.97 -2.83 1.65; H 3.67 -4.36 0.78; H 2.72 -3.96 2.23; Si 1.93 -2.69 0.27; O 1.21 -1.49 1.07; H -0.31 -1.33 1.04; O 2.65 -2.09 -1.08; Si 3.08 -2.56 -2.58; H 2.26 -3.72 -3.03; H 2.86 -1.41 -3.50; H 4.51 -2.93 -2.61; O 0.82 -3.79 -0.26; Si -0.67 -4.28 0.20; H -0.71 -5.76 0.26; H -0.99 -3.72 1.54; H -1.68 -3.80 -0.77"}], "lowest_complexes_found": [{"what": "the reactants' complex", "enthalpy_over_the_free_reactants_at_298_K_kJ_mol": {"ωB97M-V": -89.5, "PW6B95-D3(BJ)": -95.6, "PBE0-D3(BJ)": -91.2, "r²SCAN-D4": -92.0, "range": "6.1 kJ/mol, 7% of their mean size", "signs": "agree"}, "entropy_at_298_K_J_mol_K": -197.0, "parting": ["H–O 0.96 Å, order 0.91"], "forming": ["Mo–H 2.85 Å, order 0.02", "Mo–O 2.34 Å, order 0.19"], "charge_on_the_first_reactants_atoms_e": -0.12}]}], "rates": {"°C": [100, 200, 300, 400], "log10_rate_constant_cm3_per_molecule_and_s": {"ωB97M-V": [-25.1, -23.4, -22.2, -21.3], "PW6B95-D3(BJ)": [-26.0, -24.1, -22.8, -21.8], "PBE0-D3(BJ)": [-26.4, -24.4, -23.0, -22.0], "r²SCAN-D4": [-24.8, -23.1, -22.0, -21.1], "range": [1.6, 1.3, 1.0, 0.9]}, "ωB97M-V_log10_chance_per_collision": [-15.5, -13.8, -12.6, -11.8], "ωB97M-V_limited_at_300_°C_by": "a saddle", "ωB97M-V_tunnelling_factor_at_the_highest_saddle": [2.8, 1.8, 1.5, 1.3]}, "doubts": ["Some of these results are doubtful; see the notes after them."], "notes_on_the_results": {"doubts": ["The product's values are for its lowest isomer, whose new ligands are 148° apart. The path may end in a higher isomer that has them side by side, and no way between the two was sought."]}, "run_times": ["search over shapes, conformers and spins, with the learned potential OrbMol-v2, 2 runs (11 to 17 atoms): 72 to 109 s each on 4 vCPUs (AMD EPYC).", "ωB97X-D3(BJ) relaxations and vibrations, and single points in four functionals, in PySCF, 2 runs (11 to 17 atoms): 1,464 to 1,636 s each on 8 vCPUs (AMD EPYC).", "search over shapes, conformers and spins, with the learned potential OrbMol-v2 (28 atoms): 214 s on 16 vCPUs (Intel Xeon).", "ωB97X-D3(BJ) relaxations and vibrations, and single points in four functionals, in PySCF, 2 runs (28 atoms): 6,610 to 12,197 s each on 32 vCPUs (AMD EPYC).", "search for a reaction's path, with the learned potential OrbMol-v2, 3 runs (28 atoms): 1,011 to 2,305 s each on 16 vCPUs (AMD EPYC, Intel Xeon).", "ωB97X-D3(BJ) saddle search and vibrations, and single points in four functionals, in PySCF (28 atoms): 6,893 s on 32 vCPUs (AMD EPYC).", "ωB97X-D3(BJ) relaxation of a complex, its vibrations, and single points in four functionals, in PySCF (28 atoms): 6,183 s on 32 vCPUs (AMD EPYC).", "search for forms with the ligands in other places, with the learned potential OrbMol-v2 (28 atoms): 141 s on 4 vCPUs (AMD EPYC)."]}